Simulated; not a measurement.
{"formula": "Ba2YZn6", "space_group": "P6/mmm", "property": "plasma frequency and Fermi velocity", "method": {"name": "r²SCAN", "program": "The DFT code and BoltzTraP2 26.3.1", "known_error": "In our tests on 28 metals, its plasma frequencies missed the measured ones by 13% in the median and were mostly too high, most of all in the magnets Fe and FeSn, at 1.7 and 2.6 times the measured."}, "notes": ["BoltzTraP2 interpolated the bands from 1344 irreducible k-points. The sums over the Fermi surface are at 300 K, without spin–orbit coupling. The plasma frequency is Drude's, unscreened. All electrons are taken to have one mean free path λ, which isn't calculated. Correlations that make electrons heavier are left out."], "structure": {"cell": {"a": 8.096, "c": 3.939}, "sites": [["Ba", "2c", "1/3", "2/3", 0], ["Y", "1a", 0, 0, 0], ["Zn", "6k", 0.3156, 0, 0.5]], "relaxed_in": "r²SCAN", "starting_structure": "a guess, made by putting other elements into a known structure and scaling its cell"}, "values": {"plasma_frequency_eV": 4.19, "rms_fermi_velocity_1e5_m_per_s": 4.5, "resistivity_times_mean_free_path_1e-16_ohm_m2": 14.1, "lowest_plasma_frequency_eV": 3.91, "highest_plasma_frequency_eV": 4.7, "resistivity_times_mean_free_path_along_best_axis_1e-16_ohm_m2": 10.8, "resistivity_times_mean_free_path_along_worst_axis_1e-16_ohm_m2": 16.7}, "ground_state": {"method": "r²SCAN", "program": "dft", "energy_above_hull_meV_per_atom": 116, "magnetic_order": "none"}, "notes_on_the_results": {"notes": ["The plasma frequency is 3.91 eV in the ab plane and 4.70 along c, with a root mean square of 4.19. On their own k-mesh, these sums have 0.82 states per eV and atom at the Fermi level.", "The resistivity times λ is 16.7 × 10⁻¹⁶ Ω m² in the ab plane and 10.8 along c, with a harmonic mean of 14.1."]}, "run_times": {"this_property": ["r²SCAN single point with band energies, 2 runs (9 atoms, 250 k-points): 19 s (bands at 49 k-points) and 26 s (bands at 90 k-points) on 4 vCPUs (AMD EPYC).", "r²SCAN single point with band energies, 7 runs (9 atoms, 250 k-points): from 9 s (bands at 228 k-points) to 31 s (bands at 1,344 k-points) on 16 vCPUs (AMD EPYC), summing to 1.8 min.", "BoltzTraP2, band interpolation and Boltzmann transport, 5 runs (9 atoms, 8 bands): from 6 s (49 irreducible k-points) to 21 s (1,344 irreducible k-points) on 4 vCPUs (AMD EPYC), summing to 54 s.", "Together these used 35 vCPU-minutes."]}}